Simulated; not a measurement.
{"series": "Adsorption of the compounds SiX4 on θ-TaN(0001), with a full layer of NH in the places of the next N", "what_changes": "the ligands", "about": "These values are gathered from the members' own records, and the series may have further members that aren't given here. A pair of members is compared in the methods that have both. The methods disagree on it if two put it in opposite orders, each by more than any stated margin, and it's otherwise too close to tell if one is within that margin. Signs are counted likewise. A percentage is null where the mean size is within the margin. Agreement between methods doesn't show that they're right.", "quantities": [{"quantity": "adsorption energy, in eV", "methods_and_checks": ["Plane-wave PAW DFT, with one adsorbate in a periodic slab's cell. A learned potential proposed the poses, r²SCAN+rVV10 relaxed the best, and the other functionals took its lowest structure, which they relaxed again on metals and left as it was elsewhere, so another form may be lower in them. Each value is for the lowest structure found in which the adsorbate stays whole, counted from the clean slab and the free adsorbate, and is negative for binding. A member that reacted in every start, or in effect in its lowest structure, is missing. Reactions weren't searched for and no barrier was calculated, so a member with no remark on a lower product may be only metastable too. Members can also differ in their cell, as each one's coverage shows, and unlike surfaces in their slab's thickness and in how fully they're ended."], "members": [{"member": "SiH4", "note": "1.1 per nm²; no bond to the surface; its class is unchecked against measurements", "r²SCAN+rVV10": -0.22, "rev-vdW-DF2": -0.2, "vdW-DF2": -0.22}, {"member": "SiF4", "note": "1.1 per nm²; no bond to the surface; its class is unchecked against measurements", "r²SCAN+rVV10": -0.27, "rev-vdW-DF2": -0.19, "vdW-DF2": -0.23}, {"member": "SiCl4", "note": "1.1 per nm²; no bond to the surface; its class is unchecked against measurements", "r²SCAN+rVV10": -0.42, "rev-vdW-DF2": -0.36, "vdW-DF2": -0.4}, {"member": "Si(OEt)4", "note": "1.1 per nm²; no bond to the surface; its class is unchecked against measurements", "r²SCAN+rVV10": -0.96, "rev-vdW-DF2": -0.81, "vdW-DF2": -0.87}], "agreement": {"margin": 0.05, "all methods": {"on_each_member's_sign": {"agree": 4, "disagree": 0}, "on_each_pair's_order": {"agree": 5, "disagree": 0, "too_close_to_tell": 1}}, "rev-vdW-DF2 against r²SCAN+rVV10": {"on_each_member's_sign": {"agree": 4, "disagree": 0}, "on_each_pair's_order": {"agree": 5, "disagree": 0, "too_close_to_tell": 1}, "mean_difference": 0.0775, "mean_absolute_difference_as_percent_of_the_mean_size": 16.6, "mean_absolute_difference_in_changes_between_members_as_percent_of_their_mean_size": 17.3}, "vdW-DF2 against r²SCAN+rVV10": {"on_each_member's_sign": {"agree": 4, "disagree": 0}, "on_each_pair's_order": {"agree": 5, "disagree": 0, "too_close_to_tell": 1}, "mean_difference": 0.0375, "mean_absolute_difference_as_percent_of_the_mean_size": 8.0, "mean_absolute_difference_in_changes_between_members_as_percent_of_their_mean_size": 12.2}}}]}